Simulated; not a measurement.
{"property": "segregation of a dopant, solute or vacancy to a planar fault", "host": "Ta", "host_structure": "bcc", "fault": "coherent twin boundary on (1 1 2)", "guest": "Cu on a site of Ta", "series": ["Guests on sites of Ta at the coherent twin boundary on (1 1 2) in bcc Ta"], "definition": "A segregation energy is that of the cell with the guest at a site, less that with it at the reference, 8.8 Å from the fault's middle. A negative one means that the fault binds the guest. The crystal is mirrored across the boundary. As the clean fault relaxed, its two sides moved 0.5 Å sideways from the ideal structure's.", "method": "r²SCAN, with plane waves and PAW, in a fixed periodic cell of 156 sites, in which the faults lie 18 Å apart and the guest 9.3 Å from its images. The learned potential PET-MAD, which knows no charge, relaxed 15 starts, with the guest or its neighbours pushed off each site. r²SCAN relaxed every atom, from each ideal site, keeping each start's symmetry, with each grain's centre held sideways. The plane waves faded out smoothly about a cutoff of 450 eV, with Gaussian smearing of 0.2 eV, and energies are taken to zero width. It was relaxed on 4×4×1 k-points, and its energy is on 7×6×2 (generalised). The DFT code's search for lower electronic states ran on each final structure, on the coarser mesh, and included magnetic ones. PBEsol and RPBE repeated the main sites as single points on r²SCAN's structures, at 360 and 360 eV. The structures were scaled by 0.993 for PBEsol and 1.010 for RPBE, which brings the pure host to that functional's own volume. There is no spin–orbit coupling, and no vibration or temperature. Neighbours are listed out to 3.49 Å, or to 1.22 times the nearest one's distance if that is more.", "known_errors": "These segregation energies haven't been checked against measurements. Wider or longer cells, or denser k-meshes, moved the energies of ten substitutional solutes in nonmagnetic elemental metals by 0.005 eV (5%) on average, and at most by 0.02. Larger cells weren't tried in compounds. A search with three times the starts and no symmetry changed one of 13 cases drawn at random, none of them an interstitial, by over 0.01 eV. That was Ni in TiN, by 0.06, which can leave its site in several directions. A metal's expansion is an estimate, corrected by the finer mesh's stress and a guessed stiffness, and can differ by 0.05 Å from its relaxed structure's.", "doubts": ["Some of these results are doubtful; see the notes after them."], "segregation_energy_on_the_site_nearest_the_fault's_middle_eV": {"r2SCAN": -0.038, "PBEsol": -0.077, "RPBE": -0.041}, "agreement": "The methods agree on the sign. They span 0.039, or 75% of their mean size.", "lowest_site_near_the_fault": {"height_ang": -2.08, "segregation_energy_eV": {"r2SCAN": -0.05, "PBEsol": -0.067, "RPBE": -0.054}}, "sites": [{"height_ang": -0.67, "segregation_energy_eV": {"r2SCAN": -0.038, "PBEsol": -0.077, "RPBE": -0.041}, "r2SCAN": {"without_the_guest": {"neighbours_ang": "1 Ta at 2.810, 2 Ta at 2.856, 2 Ta at 2.862, 1 Ta at 2.909, 4 Ta at 3.054, 1 Ta at 3.258, 2 Ta at 3.385", "bader_charge_e": 0.02}, "neighbours_ang": "3 Ta at 2.799, 1 Ta at 2.817, 1 Ta at 2.823, 1 Ta at 2.830, 2 Ta at 3.054, 2 Ta at 3.078, 1 Ta at 3.184, 2 Ta at 3.378", "move_off_the_site_ang": 0.09, "bader_charge_e": -0.76, "segregation_on_the_coarser_mesh_eV": -0.016}}, {"height_ang": -2.08, "segregation_energy_eV": {"r2SCAN": -0.05, "PBEsol": -0.067, "RPBE": -0.054}, "r2SCAN": {"without_the_guest": {"neighbours_ang": "1 Ta at 2.810, 1 Ta at 2.824, 2 Ta at 2.843, 2 Ta at 2.856, 2 Ta at 2.862, 1 Ta at 3.281, 2 Ta at 3.289, 2 Ta at 3.385", "bader_charge_e": -0.04}, "neighbours_ang": "1 Ta at 2.753, 2 Ta at 2.765, 1 Ta at 2.783, 2 Ta at 2.819, 2 Ta at 2.892, 1 Ta at 3.152, 2 Ta at 3.300, 2 Ta at 3.401", "move_off_the_site_ang": 0.14, "bader_charge_e": -0.8, "segregation_on_the_coarser_mesh_eV": -0.028}}, {"height_ang": -3.38, "segregation_energy_eV": {"r2SCAN": 0.098}, "r2SCAN": {"without_the_guest": {"neighbours_ang": "2 Ta at 2.843, 3 Ta at 2.862, 2 Ta at 2.868, 1 Ta at 2.909, 1 Ta at 3.258, 2 Ta at 3.289, 2 Ta at 3.301, 1 Ta at 3.318", "bader_charge_e": 0.02}, "neighbours_ang": "1 Ta at 2.826, 2 Ta at 2.831, 3 Ta at 2.848, 1 Ta at 2.864, 1 Ta at 2.880, 1 Ta at 3.260, 2 Ta at 3.270, 1 Ta at 3.315, 2 Ta at 3.338", "move_off_the_site_ang": 0.03, "bader_charge_e": -0.76, "segregation_on_the_coarser_mesh_eV": 0.108}}, {"height_ang": -7.44, "segregation_energy_eV": {"r2SCAN": -0.027}, "r2SCAN": {"without_the_guest": {"neighbours_ang": "7 Ta at 2.862, 1 Ta at 2.866, 3 Ta at 3.302, 3 Ta at 3.309", "bader_charge_e": 0.0}, "neighbours_ang": "1 Ta at 2.836, 4 Ta at 2.844, 2 Ta at 2.846, 1 Ta at 2.851, 1 Ta at 3.301, 1 Ta at 3.309, 4 Ta at 3.324", "move_off_the_site_ang": 0.0, "bader_charge_e": -0.78, "segregation_on_the_coarser_mesh_eV": -0.024}}, {"height_ang": -8.79, "role": "the reference", "stands_at_eV": 0.0, "r2SCAN": {"without_the_guest": {"neighbours_ang": "8 Ta at 2.862, 6 Ta at 3.307", "bader_charge_e": 0.0}, "neighbours_ang": "2 Ta at 2.838, 4 Ta at 2.847, 2 Ta at 2.852, 2 Ta at 3.302, 4 Ta at 3.326", "move_off_the_site_ang": 0.0, "bader_charge_e": -0.78}}], "relaxation_volume_at_the_reference_from_the_cell's_pressure_r2SCAN_ang3": -5.4, "clean_fault_r2SCAN": {"energy_mJ_per_m2": 255, "expansion_along_the_normal_ang": 0.04, "volume_for_each_site_ang3": 18.09}, "perfect_crystal_r2SCAN": {"space_group": "Im-3m (229)", "unstrained_cell_to_which_the_indices_refer": {"a_ang": 3.305, "b_ang": 3.305, "c_ang": 3.305, "alpha": 90.0, "beta": 90.0, "gamma": 90.0}, "bulk_modulus_at_fixed_shape_and_sites_GPa": 200}, "structures_r2SCAN": {"about": "The atoms are those nearest the guest, in Å from it, with z along the fault's normal.", "cell_ang": [[0.0, -9.348, 0.0], [8.587, 4.674, 0.0], [0.0, 0.0, 35.15]], "at_a_height_of_-0.67_ang": ["Cu 0.000 0.000 0.000", "Ta -0.500 0.000 2.753", "Ta 0.841 -2.325 -1.313", "Ta 0.841 2.325 -1.313", "Ta -1.045 0.000 -2.616", "Ta -2.822 0.000 0.066", "Ta 2.827 0.000 0.123", "Ta -1.416 2.315 1.400", "Ta -1.416 -2.315 1.400", "Ta 1.452 -2.309 1.427", "Ta 1.452 2.309 1.427", "Ta 1.828 0.000 -2.607", "Ta -2.017 2.366 -1.322", "Ta -2.017 -2.366 -1.322", "Ta 2.352 0.000 2.882", "Ta -3.388 0.000 2.801", "Ta 3.702 -2.322 -1.288", "Ta 3.702 2.322 -1.288", "Ta -0.080 -2.336 -3.956", "Ta -0.080 2.336 -3.956", "Ta 0.004 4.674 0.096", "Ta -3.904 0.000 -2.606", "Ta 0.395 -2.321 4.109", "Ta 0.395 2.321 4.109", "Ta -4.272 2.335 1.437", "Ta -4.272 -2.335 1.437"], "at_the_reference": ["Cu 0.000 0.000 0.000", "Ta 0.954 0.000 2.672", "Ta -0.954 0.000 -2.672", "Ta 0.945 -2.329 -1.337", "Ta -0.945 2.329 1.337", "Ta 0.945 2.329 -1.337", "Ta -0.945 -2.329 1.337", "Ta 2.852 0.000 -0.001", "Ta -2.852 0.000 0.001", "Ta 1.903 0.000 -2.698", "Ta -1.903 0.000 2.698", "Ta 1.928 -2.350 1.349", "Ta -1.928 2.350 -1.349", "Ta 1.928 2.350 1.349", "Ta -1.928 -2.350 -1.349", "Ta 0.010 -2.335 4.021", "Ta -0.010 -2.335 -4.021", "Ta 0.010 2.335 4.021", "Ta -0.010 2.335 -4.021", "Ta 3.814 0.000 2.679", "Ta -3.814 0.000 -2.679", "Ta -3.804 2.341 1.334", "Ta 3.804 -2.341 -1.334", "Ta -3.804 -2.341 1.334", "Ta 3.804 2.341 -1.334", "Ta 0.000 -4.674 0.000"]}, "notes_on_the_results": {"doubts": ["The two farthest sites differ by 0.027 eV, or 28% of the largest energy near the fault, so the reference is that uncertain."]}, "run_times": ["r²SCAN relaxation of the perfect crystal, in the DFT code (1 atoms): 18 s on 8 vCPUs (AMD EPYC).", "a search of a boundary's structures on the learned potential PET-MAD (26 atoms): 58 s on 16 vCPUs (AMD EPYC).", "r²SCAN relaxation of a fault, with single points of it and of the perfect crystal, in the DFT code, in which at least one calculation stopped for want of memory (26 atoms): 2,275 s on 16 vCPUs (AMD EPYC).", "a search of a guest's sites and forms on the learned potential PET-MAD (156 atoms): 40 s on 16 vCPUs (AMD EPYC).", "r²SCAN runs of the wide cell without a guest, in the DFT code, 2 runs (156 atoms): 540 to 1,662 s each on 16 vCPUs (AMD EPYC).", "r²SCAN relaxation and single point of a guest at one site, in the DFT code, 5 runs (156 atoms): 2,759 to 12,501 s each on 32 vCPUs (AMD EPYC, Intel Xeon).", "PBEsol search for the perfect crystal's volume, in the DFT code (1 atoms): 7 s on 8 vCPUs (AMD EPYC).", "PBEsol single points on r²SCAN's structures, in the DFT code (156 atoms): 9,522 s on 16 vCPUs (Intel Xeon).", "PBEsol single points on r²SCAN's structures, in the DFT code, 2 runs (156 atoms): 54 to 55 s each on one H100.", "RPBE search for the perfect crystal's volume, in the DFT code (1 atoms): 6 s on 8 vCPUs (AMD EPYC).", "RPBE single points on r²SCAN's structures, in the DFT code (156 atoms): 4,468 s on 16 vCPUs (Intel Xeon).", "RPBE single points on r²SCAN's structures, in the DFT code, 2 runs (156 atoms): 54 to 55 s each on one H100."]}